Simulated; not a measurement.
{"material": "Fm-3m Cu(110) on P-3m1 SrZn₂P₂(0001)", "family": "metals on semiconductors and insulators", "design": {"substrate": "SrZn2P2", "film": "Cu", "fit": 1}, "method": "One abrupt interface between two stoichiometric slabs in vacuum, at 0 K, with the film strained to the substrate. Indices are on the axes of each space group's standard setting. Each crystal was relaxed beforehand in r²SCAN+rVV10 in VASP. The learned potential PET-MAD ranked its faces and endings, and with D3 chose the arrangement, and but for magnetic metals and some other magnets set the film's thinning and inner displacements and each slab's far face, which DFT holds as they are. r²SCAN+rVV10 in our DFT code (PAW, 480 eV, dipole correction) relaxed up to 6 Å on each side of the interface, and the same atoms of each slab alone, for up to three pairs of endings. The values are those of the pair with the highest work of separation less the cost of its two cuts, which is the potential's less what the bare slabs gain in DFT. Band edges are those of the unstrained bulk crystals in HSE06, plus any spin–orbit shift from r²SCAN in VASP, lined up by the atoms' potentials in each slab's middle, and followed to the interface along any field there.", "check_against_measurements": {"summary": "The barriers were compared with published measurements on 249 pairs, whatever face was measured and with a pair's two barriers related by its measured gap, and were 0.45 eV off for electrons and 0.53 for holes (root mean square), with the largest misses on wide gaps. Their differences between two substrates under one metal beat predicting none, though for electrons only narrowly without the gaps of over 5 eV, but those between two metals on one substrate didn't: they were 0.44 eV off against 0.38, though 70% of those measured at 0.2 eV or more had the right sign. The works were compared with those of 62 pairs, mostly from liquid drops on ceramics or glass and then raised by 28% (the median by which the solid metals' calculated surface energies exceed their liquids' measured surface tensions), and were 0.76 J/m² too high on average, most of all on nitrides, SiC and diamond, and their differences were worse than predicting none (1.04 against 0.54 J/m²). The dipole is unchecked. Where two metals' barriers were calculated to differ by 0.65 eV or more, the measured difference was typically a third of that, so a ranking of metals is the calculation's, and may not hold in real contacts. The 25 electron barriers that were calculated at 0.6 eV or less, with 1.5 eV or more for holes, were 0.5 eV too low on average. About a fifth of the library was added after this comparison: most of its magnets, ordered alloys and semimetals, every crystal of over 24 atoms, and those with Pr, Nd or a noble gas. Eleven electron barriers with those metals, seven of them Cr's, were then 0.77 eV off, or 0.43 without Cr on BN, which was 2.2 eV too low. Three more were stopped unfinished.", "properties": {"electron barrier": {"bar": "missed, with an error in a change of substrate of 0.63 eV, against a bar of 0.40 and 1.31 for predicting no change", "least_change_taken_as_resolved": "0.65 eV"}, "hole barrier": {"bar": "missed, with an error in a change of substrate of 0.80 eV, against a bar of 0.40 and 1.71 for predicting no change", "least_change_taken_as_resolved": "0.8 eV"}}, "failed": {"a barrier's change between two metals on one substrate": "an error of 0.44 eV, against a bar of 0.40 and 0.38 for predicting no change", "work of separation": "an error in a change of 1.04 J/m², against a bar of 0.45 and 0.54 for predicting no change"}}, "known_limit": "Against measurements of liquid metals on crystals with a gap, this method's works of separation did worse than predicting no change. They are those of ideal, clean faces, and can be many times the measured ones, above all on diamond, SiC and nitrides.", "warnings": ["Nothing tests how far the two crystals would react in time, or whether this interface could be grown. Other faces, endings or oxygen contents can give very different values."], "substrate": {"formula": "SrZn2P2", "space_group": "P-3m1", "lattice_lengths_A": [4.068, 4.068, 7.079], "face": "(0001)", "cells_in_the_ending": 1, "outer_planes_before_relaxing": "Zn, P at 0.7 Å, Sr at 2.6 Å", "on_the_relaxed_bare_face": "each element's outermost atom lies at a depth of 0.0 Å for Zn, 0.3 Å for P and 2.4 Å for Sr", "hse06_gap_eV": 1.45, "r2scan_rvv10_gap_without_spin_orbit_coupling_eV": 1.05, "spin_orbit_coupling_included": true, "bare_ionisation_energy_eV": 4.96, "bare_electron_affinity_eV": 3.51}, "film": {"formula": "Cu", "space_group": "Fm-3m", "lattice_lengths_A": [3.569, 3.569, 3.569], "face": "(110)", "cells_in_the_ending": 1, "outer_planes_before_relaxing": "Cu, Cu at 1.3 Å, Cu at 2.5 Å", "note": "The lattice lengths are the unstrained crystal's, and the bare levels the strained film's.", "bare_work_function_eV": 4.54}, "fit": "8 cells of Cu(110) on 5 of SrZn₂P₂(0001), with [001] along [1-100], in 71.7 Å² and 180 atoms; the film is strained by +0.7% and −1.3% in the plane and +0.7% along its normal", "values": {"electron_barrier_eV": 0.65, "hole_barrier_eV": 0.8, "work_of_separation_J_per_m2": 2.25, "shortest_distance_across_A": 2.31, "interface_dipole_eV": 0.38}, "standard_errors": {}, "definitions": {"electron_barrier_eV": "The substrate's conduction edge less the Fermi level.", "hole_barrier_eV": "The Fermi level less the substrate's valence edge.", "work_of_separation_J_per_m2": "The energy to part the interface into two relaxed slabs, with the film still strained.", "shortest_distance_across_A": "The shortest distance between an atom of the substrate and one of the film.", "interface_dipole_eV": "How far joining raises the film's levels against the substrate's, from where a common vacuum level puts them."}, "search": ["the learned potential PET-MAD, with D3's dispersion, relaxed 32 placings, and has a work of separation of 2.42 J/m² for this one", "SrZn₂P₂ ends, before relaxing and in one cell of its face, in Zn, P at 0.7 Å, Sr at 2.6 Å"], "other_endings": [], "bonding": "shortest distance across 2.31 Å (Cu–P, the film's atom first); contacts within 1.17 times their covalent radii and 0.7 Å of both atoms' shortest: Cu–P 11.2 per nm² at 2.31–2.76 Å, Cu–Zn 29.3 per nm² at 2.40–2.83 Å", "structure": {"cell_A": [[0.0, 7.046, 0.0], [-10.17, -3.523, 0.0], [0.0, 0.0, 53.76]], "symbols": "Zn P Sr P Zn Zn P Sr P Zn Zn P Sr P Zn Zn P Sr P Zn Zn P Sr P Zn Zn P Sr P Zn Zn P Sr P Zn Zn P Sr P Zn Zn P Sr P Zn Zn P Sr P Zn Zn P Sr P Zn Zn P Sr P Zn Zn P Sr P Zn Zn P Sr P Zn Zn P Sr P Zn Zn P Sr P Zn Zn P Sr P Zn Zn P Sr P Zn Zn P Sr P Zn Zn P Sr P Zn Cu Cu Cu Cu Cu Cu Cu Cu Cu Cu Cu Cu Cu Cu Cu Cu Cu Cu Cu Cu Cu Cu Cu Cu Cu Cu Cu Cu Cu Cu Cu Cu Cu Cu Cu Cu Cu Cu Cu Cu Cu Cu Cu Cu Cu Cu Cu Cu Cu Cu Cu Cu Cu Cu Cu Cu Cu Cu Cu Cu Cu Cu Cu Cu Cu Cu Cu Cu Cu Cu Cu Cu Cu Cu Cu Cu Cu Cu Cu Cu", "substrate_atoms": 100, "positions_from_the_learned_potential_A": [[-6.1, 1.18, 7.43], [-8.14, 2.35, 7.77], [-8.14, 0.0, 9.84], [-6.1, 1.17, 11.78], [-8.14, 2.35, 12.44], [-6.1, 1.17, 14.28], [-8.14, 2.35, 14.95], [-8.14, -0.0, 16.9], [-6.1, 1.17, 18.85], [-8.14, 2.35, 19.52], [-6.1, 1.17, 21.36], [-8.14, 2.35, 22.03], [-8.14, -0.0, 23.98], [-6.1, 1.17, 25.93], [-8.14, 2.35, 26.6], [-6.1, 1.17, 28.44], [-8.14, 2.33, 29.13], [-8.14, -0.01, 31.13], [-6.01, 1.18, 33.06], [-8.15, 2.34, 33.76], [-2.04, 1.18, 7.43], [-4.07, 2.35, 7.77], [-4.07, 0.0, 9.84], [-2.03, 1.17, 11.78], [-4.07, 2.35, 12.44], [-2.03, 1.17, 14.28], [-4.07, 2.35, 14.95], [-4.07, -0.0, 16.9], [-2.03, 1.17, 18.85], [-4.07, 2.35, 19.52], [-2.03, 1.17, 21.36], [-4.07, 2.35, 22.03], [-4.07, -0.0, 23.98], [-2.03, 1.17, 25.93], [-4.07, 2.35, 26.6], [-2.03, 1.17, 28.44], [-4.08, 2.35, 29.1], [-4.09, 0.01, 30.99], [-2.05, 1.2, 32.83], [-3.92, 2.45, 33.67], [-4.07, 4.7, 7.43], [-6.11, -1.17, 7.77], [-6.1, 3.52, 9.84], [-4.07, 4.7, 11.78], [-6.1, -1.17, 12.44], [-4.07, 4.7, 14.28], [-6.1, -1.17, 14.95], [-6.1, 3.52, 16.9], [-4.07, 4.7, 18.85], [-6.1, -1.17, 19.52], [-4.07, 4.7, 21.36], [-6.1, -1.17, 22.03], [-6.1, 3.52, 23.98], [-4.07, 4.7, 25.93], [-6.1, -1.17, 26.6], [-4.07, 4.7, 28.44], [-6.12, -1.18, 29.12], [-6.13, 3.51, 31.07], [-4.04, 4.72, 32.85], [-5.97, -1.15, 33.73], [-8.14, -2.35, 7.43], [-0.0, 2.35, 7.77], [-0.0, 0.0, 9.84], [-8.14, -2.35, 11.78], [-0.0, 2.35, 12.44], [-8.14, -2.35, 14.28], [-0.0, 2.35, 14.95], [0.0, 0.0, 16.9], [-8.14, -2.35, 18.85], [-0.0, 2.35, 19.52], [-8.14, -2.35, 21.36], [-0.0, 2.35, 22.03], [0.0, 0.0, 23.98], [-8.14, -2.35, 25.93], [-0.0, 2.35, 26.6], [-8.14, -2.35, 28.44], [-10.16, -1.18, 29.11], [-10.15, 3.51, 31.05], [-8.14, -2.36, 33.13], [-0.14, 2.38, 33.73], [-0.0, 4.7, 7.43], [-2.04, 5.87, 7.77], [-2.04, 3.52, 9.84], [-0.0, 4.7, 11.78], [-2.03, 5.87, 12.44], [-0.0, 4.7, 14.28], [-2.03, 5.87, 14.95], [-2.03, 3.52, 16.9], [-0.0, 4.7, 18.85], [-2.03, 5.87, 19.52], [-0.0, 4.7, 21.36], [-2.03, 5.87, 22.03], [-2.03, 3.52, 23.98], [-0.0, 4.7, 25.93], [-2.03, 5.87, 26.6], [-0.0, 4.7, 28.44], [-2.03, 5.88, 29.1], [-2.02, 3.54, 30.98], [-0.09, 4.71, 33.04], [-2.16, 5.98, 33.66], [-3.08, -1.03, 46.33], [-1.81, 4.26, 45.18], [-3.08, -1.03, 43.89], [-1.82, 4.26, 42.64], [-3.09, -1.03, 41.4], [-1.82, 4.26, 40.14], [-3.08, -1.02, 38.89], [-1.81, 4.24, 37.62], [-3.02, -1.0, 36.35], [-1.74, 4.14, 35.15], [-3.08, 2.49, 46.33], [-1.81, 0.73, 45.18], [-3.08, 2.5, 43.89], [-1.82, 0.73, 42.64], [-3.09, 2.5, 41.4], [-1.82, 0.73, 40.14], [-3.09, 2.5, 38.89], [-1.82, 0.77, 37.63], [-3.15, 2.52, 36.35], [-1.83, 0.88, 35.12], [-5.63, -1.03, 46.33], [-4.36, 4.26, 45.18], [-5.62, -1.03, 43.89], [-4.36, 4.26, 42.64], [-5.63, -1.03, 41.4], [-4.35, 4.26, 40.14], [-5.63, -1.03, 38.91], [-4.34, 4.29, 37.63], [-5.67, -1.06, 36.41], [-4.32, 4.4, 35.12], [-5.63, 2.49, 46.33], [-4.36, 0.73, 45.18], [-5.62, 2.5, 43.89], [-4.36, 0.73, 42.64], [-5.63, 2.5, 41.4], [-4.35, 0.73, 40.14], [-5.62, 2.49, 38.9], [-4.36, 0.72, 37.61], [-5.6, 2.54, 36.38], [-4.43, 0.62, 35.14], [-8.17, -1.03, 46.33], [-6.9, 4.26, 45.18], [-8.17, -1.03, 43.89], [-6.9, 4.26, 42.64], [-8.17, -1.03, 41.4], [-6.9, 4.26, 40.15], [-8.17, -1.03, 38.91], [-6.91, 4.24, 37.65], [-8.17, -1.0, 36.42], [-6.94, 4.22, 35.17], [-8.17, 2.49, 46.33], [-6.9, 0.73, 45.18], [-8.17, 2.5, 43.89], [-6.9, 0.73, 42.64], [-8.17, 2.5, 41.4], [-6.9, 0.73, 40.15], [-8.17, 2.49, 38.93], [-6.89, 0.74, 37.66], [-8.17, 2.46, 36.43], [-6.89, 0.75, 35.18], [-0.54, 2.49, 46.33], [-9.44, -2.79, 45.18], [-0.54, 2.5, 43.89], [-9.44, -2.79, 42.64], [-0.54, 2.5, 41.4], [-9.45, -2.79, 40.15], [-0.54, 2.5, 38.91], [-9.44, -2.81, 37.65], [-0.49, 2.46, 36.41], [-9.38, -2.83, 35.17], [-0.54, 6.02, 46.33], [-9.44, 0.73, 45.18], [-0.54, 6.02, 43.89], [-9.44, 0.73, 42.64], [-0.54, 6.02, 41.4], [-9.45, 0.73, 40.15], [-0.56, 6.02, 38.89], [-9.46, 0.74, 37.65], [-0.57, 6.06, 36.37], [-9.45, 0.76, 35.18]], "relaxed_positions_A": [[-6.1, 1.18, 7.43], [-8.14, 2.35, 7.77], [-8.14, 0.0, 9.84], [-6.1, 1.17, 11.78], [-8.14, 2.35, 12.44], [-6.1, 1.17, 14.28], [-8.14, 2.35, 14.95], [-8.14, 0.0, 16.9], [-6.1, 1.17, 18.85], [-8.14, 2.35, 19.52], [-6.1, 1.17, 21.36], [-8.14, 2.35, 22.03], [-8.14, 0.0, 23.98], [-6.1, 1.17, 25.93], [-8.14, 2.35, 26.6], [-6.1, 1.17, 28.44], [-8.13, 2.34, 29.12], [-8.14, -0.01, 31.12], [-6.02, 1.17, 33.07], [-8.15, 2.35, 33.75], [-2.04, 1.18, 7.43], [-4.07, 2.35, 7.77], [-4.07, 0.0, 9.84], [-2.03, 1.17, 11.78], [-4.07, 2.35, 12.44], [-2.03, 1.17, 14.28], [-4.07, 2.35, 14.95], [-4.07, 0.0, 16.9], [-2.03, 1.17, 18.85], [-4.07, 2.35, 19.52], [-2.03, 1.17, 21.36], [-4.07, 2.35, 22.03], [-4.07, 0.0, 23.98], [-2.03, 1.17, 25.93], [-4.07, 2.35, 26.6], [-2.03, 1.17, 28.44], [-4.07, 2.35, 29.1], [-4.09, 0.01, 30.99], [-2.04, 1.19, 32.85], [-3.92, 2.45, 33.67], [-4.07, 4.7, 7.43], [-6.11, -1.17, 7.77], [-6.1, 3.52, 9.84], [-4.07, 4.7, 11.78], [-6.1, -1.17, 12.44], [-4.07, 4.7, 14.28], [-6.1, -1.17, 14.95], [-6.1, 3.52, 16.9], [-4.07, 4.7, 18.85], [-6.1, -1.17, 19.52], [-4.07, 4.7, 21.36], [-6.1, -1.17, 22.03], [-6.1, 3.52, 23.98], [-4.07, 4.7, 25.93], [-6.1, -1.17, 26.6], [-4.07, 4.7, 28.44], [-6.11, -1.18, 29.11], [-6.13, 3.51, 31.07], [-4.05, 4.71, 32.86], [-5.97, -1.14, 33.72], [-8.14, -2.35, 7.43], [-0.0, 2.35, 7.77], [-0.0, 0.0, 9.84], [-8.14, -2.35, 11.78], [0.0, 2.35, 12.44], [-8.14, -2.35, 14.28], [0.0, 2.35, 14.95], [0.0, 0.0, 16.9], [-8.14, -2.35, 18.85], [0.0, 2.35, 19.52], [-8.14, -2.35, 21.36], [0.0, 2.35, 22.03], [0.0, 0.0, 23.98], [-8.14, -2.35, 25.93], [0.0, 2.35, 26.6], [-8.14, -2.35, 28.44], [-10.16, -1.18, 29.11], [-10.14, 3.51, 31.05], [-8.14, -2.37, 33.14], [-0.14, 2.39, 33.72], [-0.0, 4.7, 7.43], [-2.04, 5.87, 7.77], [-2.04, 3.52, 9.84], [-0.0, 4.7, 11.78], [-2.03, 5.87, 12.44], [0.0, 4.7, 14.28], [-2.03, 5.87, 14.95], [-2.03, 3.52, 16.9], [0.0, 4.7, 18.85], [-2.03, 5.87, 19.52], [0.0, 4.7, 21.36], [-2.03, 5.87, 22.03], [-2.03, 3.52, 23.98], [0.0, 4.7, 25.93], [-2.03, 5.87, 26.6], [0.0, 4.7, 28.44], [-2.03, 5.88, 29.09], [-2.02, 3.54, 30.99], [-0.08, 4.7, 33.05], [-2.15, 5.97, 33.66], [-3.08, -1.02, 46.37], [-1.81, 4.26, 45.22], [-3.08, -1.02, 43.93], [-1.81, 4.26, 42.68], [-3.09, -1.02, 41.44], [-1.82, 4.27, 40.16], [-3.08, -1.02, 38.9], [-1.81, 4.25, 37.63], [-3.02, -1.0, 36.35], [-1.75, 4.14, 35.17], [-3.08, 2.5, 46.37], [-1.81, 0.74, 45.22], [-3.08, 2.5, 43.93], [-1.81, 0.74, 42.68], [-3.09, 2.5, 41.44], [-1.82, 0.74, 40.16], [-3.09, 2.5, 38.91], [-1.82, 0.77, 37.64], [-3.15, 2.52, 36.36], [-1.84, 0.88, 35.12], [-5.63, -1.02, 46.37], [-4.35, 4.26, 45.22], [-5.62, -1.02, 43.93], [-4.36, 4.26, 42.68], [-5.63, -1.02, 41.44], [-4.36, 4.26, 40.16], [-5.63, -1.03, 38.93], [-4.35, 4.29, 37.64], [-5.66, -1.05, 36.42], [-4.32, 4.39, 35.13], [-5.63, 2.5, 46.37], [-4.35, 0.74, 45.22], [-5.62, 2.5, 43.93], [-4.36, 0.74, 42.68], [-5.63, 2.5, 41.44], [-4.35, 0.74, 40.16], [-5.62, 2.5, 38.9], [-4.36, 0.72, 37.63], [-5.6, 2.54, 36.37], [-4.43, 0.64, 35.16], [-8.17, -1.02, 46.37], [-6.9, 4.26, 45.22], [-8.17, -1.02, 43.93], [-6.9, 4.26, 42.68], [-8.17, -1.02, 41.44], [-6.89, 4.26, 40.17], [-8.17, -1.02, 38.91], [-6.9, 4.24, 37.66], [-8.17, -0.99, 36.42], [-6.94, 4.24, 35.18], [-8.17, 2.5, 46.37], [-6.9, 0.74, 45.22], [-8.17, 2.5, 43.93], [-6.9, 0.74, 42.68], [-8.17, 2.5, 41.44], [-6.9, 0.74, 40.17], [-8.17, 2.49, 38.94], [-6.88, 0.75, 37.67], [-8.17, 2.48, 36.42], [-6.88, 0.76, 35.19], [-0.54, 2.5, 46.37], [-9.44, -2.79, 45.22], [-0.54, 2.5, 43.93], [-9.44, -2.78, 42.68], [-0.54, 2.5, 41.44], [-9.45, -2.78, 40.17], [-0.54, 2.5, 38.93], [-9.43, -2.8, 37.66], [-0.5, 2.47, 36.41], [-9.39, -2.82, 35.18], [-0.54, 6.02, 46.37], [-9.44, 0.74, 45.22], [-0.54, 6.02, 43.93], [-9.44, 0.74, 42.68], [-0.54, 6.02, 41.44], [-9.44, 0.74, 40.17], [-0.55, 6.02, 38.9], [-9.46, 0.75, 37.66], [-0.57, 6.07, 36.36], [-9.46, 0.77, 35.19]], "largest_force_eV_per_A": 0.019}, "run_times": ["structure search with the learned potential PET-MAD and D3 (180 atoms): 335 s on 16 vCPUs (AMD EPYC).", "r²SCAN+rVV10 potentials and edges of a bulk crystal in our DFT code (5 atoms): 5 s on 16 vCPUs (AMD EPYC).", "HSE06 band edges of a bulk crystal in our DFT code (5 atoms): 10 s on 16 vCPUs (Intel Xeon).", "r²SCAN+rVV10 relaxation of a slab in our DFT code, 3 runs (80 to 180 atoms): 108 to 965 s each on 16 vCPUs (AMD EPYC, Intel Xeon).", "r²SCAN+rVV10 single point of a slab in our DFT code (180 atoms): 498 s on 60 vCPUs (AMD EPYC).", "r²SCAN+rVV10 single point of a slab in our DFT code, 2 runs (80 to 100 atoms): 169 to 171 s each on 16 vCPUs (AMD EPYC)."]}